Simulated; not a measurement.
{"material": "Cmcm NbB(010) on C2/c BiO₂(001)", "family": "metals on semiconductors and insulators", "design": {"substrate": "BiO2", "film": "NbB", "fit": 1}, "method": "One abrupt interface between two stoichiometric slabs in vacuum, at 0 K, with the film strained to the substrate. Indices are on the axes of each space group's standard setting. Each crystal was relaxed beforehand in r²SCAN+rVV10 in VASP. The learned potential PET-MAD ranked its faces and endings, and with D3 chose the arrangement, and but for magnetic metals and some other magnets set the film's thinning and inner displacements and each slab's far face, which DFT holds as they are. r²SCAN+rVV10 in our DFT code (PAW, 480 eV, dipole correction) relaxed up to 6 Å on each side of the interface, and the same atoms of each slab alone, for up to three pairs of endings. The values are those of the pair with the highest work of separation less the cost of its two cuts, which is the potential's less what the bare slabs gain in DFT. Band edges are those of the unstrained bulk crystals in HSE06, plus any spin–orbit shift from r²SCAN in VASP, lined up by the atoms' potentials in each slab's middle, and followed to the interface along any field there.", "check_against_measurements": {"summary": "The barriers were compared with published measurements on 249 pairs, whatever face was measured and with a pair's two barriers related by its measured gap, and were 0.45 eV off for electrons and 0.53 for holes (root mean square), with the largest misses on wide gaps. Their differences between two substrates under one metal beat predicting none, though for electrons only narrowly without the gaps of over 5 eV, but those between two metals on one substrate didn't: they were 0.44 eV off against 0.38, though 70% of those measured at 0.2 eV or more had the right sign. The works were compared with those of 62 pairs, mostly from liquid drops on ceramics or glass and then raised by 28% (the median by which the solid metals' calculated surface energies exceed their liquids' measured surface tensions), and were 0.76 J/m² too high on average, most of all on nitrides, SiC and diamond, and their differences were worse than predicting none (1.04 against 0.54 J/m²). The dipole is unchecked. Where two metals' barriers were calculated to differ by 0.65 eV or more, the measured difference was typically a third of that, so a ranking of metals is the calculation's, and may not hold in real contacts. The 25 electron barriers that were calculated at 0.6 eV or less, with 1.5 eV or more for holes, were 0.5 eV too low on average. About a fifth of the library was added after this comparison: most of its magnets, ordered alloys and semimetals, every crystal of over 24 atoms, and those with Pr, Nd or a noble gas. Eleven electron barriers with those metals, seven of them Cr's, were then 0.77 eV off, or 0.43 without Cr on BN, which was 2.2 eV too low. Three more were stopped unfinished.", "properties": {"electron barrier": {"bar": "missed, with an error in a change of substrate of 0.63 eV, against a bar of 0.40 and 1.31 for predicting no change", "least_change_taken_as_resolved": "0.65 eV"}, "hole barrier": {"bar": "missed, with an error in a change of substrate of 0.80 eV, against a bar of 0.40 and 1.71 for predicting no change", "least_change_taken_as_resolved": "0.8 eV"}}, "failed": {"a barrier's change between two metals on one substrate": "an error of 0.44 eV, against a bar of 0.40 and 0.38 for predicting no change", "work of separation": "an error in a change of 1.04 J/m², against a bar of 0.45 and 0.54 for predicting no change"}}, "known_limit": "Against measurements of liquid metals on crystals with a gap, this method's works of separation did worse than predicting no change. They are those of ideal, clean faces, and can be many times the measured ones, above all on diamond, SiC and nitrides. Our DFT code often warns that a k-mesh, which is shifted off Γ, lacks the crystal's symmetry. For 107 bulk crystals with that warning, the HSE06 gaps were within 0.1 eV of VASP's. Its effect on the slabs is untested.", "warnings": ["Nothing tests how far the two crystals would react in time, or whether this interface could be grown. Other faces, endings or oxygen contents can give very different values."], "caution": "Some of these results are doubtful; see the notes after them.", "substrate": {"formula": "BiO2", "space_group": "C2/c", "lattice_lengths_A": [12.357, 5.165, 5.562], "face": "(001)", "cells_in_the_ending": 2, "outer_planes_before_relaxing": "BiO₂, O₂ at 0.8 Å, Bi₂ at 1.3 Å, O₂ at 1.9 Å", "on_the_relaxed_bare_face": "each element's outermost atom lies at a depth of 0.0 Å for O and 0.3 Å for Bi", "hse06_gap_eV": 2.31, "r2scan_rvv10_gap_without_spin_orbit_coupling_eV": 1.63, "spin_orbit_coupling_included": true, "bare_ionisation_energy_eV": 7.77, "bare_electron_affinity_eV": 5.46}, "film": {"formula": "NbB", "space_group": "Cmcm", "lattice_lengths_A": [3.292, 8.725, 3.164], "face": "(010)", "cells_in_the_ending": 1, "outer_planes_before_relaxing": "Nb, B at 0.8 Å, B at 1.8 Å, Nb at 2.5 Å", "on_the_relaxed_bare_face": "each element's outermost atom lies at a depth of 0.0 Å for Nb and 0.7 Å for B", "note": "The lattice lengths are the unstrained crystal's, and the bare levels the strained film's.", "bare_work_function_eV": 3.95}, "fit": "6 cells of NbB(010) on 2 of BiO₂(001), with [100] along [1-10], in 63.8 Å² and 168 atoms; the film is strained by +4.5% and −2.3% in the plane and −0.3% along its normal", "values": {"electron_barrier_eV": -0.06, "hole_barrier_eV": 2.37, "work_of_separation_J_per_m2": 4.97, "shortest_distance_across_A": 1.78, "interface_dipole_eV": -1.45}, "standard_errors": {"work_of_separation_J_per_m2": 0.1, "electron_barrier_eV": 0.2, "hole_barrier_eV": 0.2, "interface_dipole_eV": 0.35, "shortest_distance_across_A": 0.03}, "definitions": {"electron_barrier_eV": "The substrate's conduction edge less the Fermi level.", "hole_barrier_eV": "The Fermi level less the substrate's valence edge.", "work_of_separation_J_per_m2": "The energy to part the interface into two relaxed slabs, with the film still strained.", "shortest_distance_across_A": "The shortest distance between an atom of the substrate and one of the film.", "interface_dipole_eV": "How far joining raises the film's levels against the substrate's, from where a common vacuum level puts them.", "standard_errors": "Rough allowances for tied endings, a field in a slab, charge in r²SCAN's bands or a semimetal's gap on the k-mesh. They aren't statistical, and leave out the method's own error."}, "search": ["the learned potential PET-MAD, with D3's dispersion, relaxed 32 placings of 2 pairs of endings, and has a work of separation of 4.98 J/m² for this one", "BiO₂(001) is made neutral by a partly filled outer plane, and ends, before relaxing and in 2 cells of its face, in BiO₂, O₂ at 0.8 Å, Bi₂ at 1.3 Å, O₂ at 1.9 Å", "NbB ends, before relaxing and in one cell of its face, in Nb, B at 0.8 Å, B at 1.8 Å, Nb at 2.5 Å"], "other_endings": ["in the same DFT with BiO₂ ending in O, BiO₂ at 0.8 Å, O at 1.5 Å, Bi₂ at 2.1 Å, which ranks 0.11 J/m² behind: electron barrier −0.10 eV, hole barrier 2.41 eV, dipole −0.88 eV and work of separation 4.77 J/m², with a bare ionisation energy of 7.25 eV for BiO₂ and Nb–O nearest across (its joined cell's furthest atom, of O, moved 2.39 Å; less sure, for charge in r²SCAN's own bands, a negative barrier, states deep in a bare slab's gap, a rearranged joined cell, a rearranged bare slab and the start of a reaction or of mixing)", "another pair of endings ties with the first, in this ranking or in the potential's alone, so its values could have come first"], "bonding": "shortest distance across 1.78 Å (Nb–O, the film's atom first); contacts within 1.17 times their covalent radii and 0.7 Å of both atoms' shortest: Nb–O 11.0 per nm² at 1.78–2.12 Å", "structure": {"cell_A": [[2.583, 6.178, 0.0], [-7.748, 6.178, 0.0], [0.0, 0.0, 48.0]], "symbols": "Bi O O O O Bi Bi O O O O Bi Bi O O O O Bi Bi O O O O Bi Bi O O O O Bi Bi O O O O Bi Bi O O O O Bi Bi O O O O Bi Bi O O O O Bi Bi O O O O Bi Bi O O O O Bi Bi O O O O Bi Bi O O O O Bi Bi O O O O Bi Bi O O O O Bi Bi O O O O Bi Nb B B Nb Nb B B Nb Nb B B Nb Nb B B Nb Nb B B Nb Nb B B Nb Nb B B Nb Nb B B Nb Nb B B Nb Nb B B Nb Nb B B Nb Nb B B Nb Nb B B Nb Nb B B Nb Nb B B Nb Nb B B Nb Nb B B Nb Nb B B Nb", "substrate_atoms": 96, "positions_from_the_learned_potential_A": [[-3.99, 3.71, 6.72], [-5.32, 5.69, 6.96], [-0.85, 7.82, 6.71], [-2.92, 8.88, 7.85], [0.04, 1.9, 7.83], [-1.6, 6.89, 8.39], [-6.4, 6.53, 8.42], [-2.61, 4.03, 8.27], [-5.17, 11.05, 8.82], [0.27, 7.29, 9.41], [-4.79, 7.51, 9.45], [-1.19, 2.88, 9.35], [-3.93, 9.44, 9.58], [-5.36, 5.01, 9.76], [-0.32, 4.73, 9.47], [-2.34, 8.18, 10.36], [0.32, 1.71, 10.42], [-3.87, 5.79, 11.07], [1.12, 5.64, 10.78], [-2.29, 3.33, 11.23], [-4.92, 9.63, 11.41], [-0.55, 6.44, 12.02], [-5.55, 6.51, 12.17], [-1.24, 8.39, 12.18], [-6.49, 8.37, 12.25], [-4.67, 4.12, 12.37], [0.37, 4.05, 12.31], [-2.92, 7.22, 13.0], [-0.33, 1.05, 13.0], [-1.22, 4.86, 13.55], [-3.8, 11.04, 13.55], [-2.92, 2.49, 14.09], [-5.5, 8.67, 14.09], [0.44, 5.61, 14.75], [-4.73, 5.61, 14.75], [-1.29, 1.33, 14.87], [-3.87, 7.51, 14.87], [-3.02, 9.4, 14.98], [-0.44, 3.22, 14.98], [-2.25, 6.34, 15.64], [-7.41, 6.34, 15.64], [-3.95, 3.97, 16.19], [1.22, 3.97, 16.19], [0.33, 7.79, 16.73], [-4.83, 7.79, 16.73], [-0.44, 4.73, 17.39], [-5.6, 4.73, 17.39], [-1.29, 6.62, 17.5], [-6.46, 6.62, 17.5], [-2.14, 8.52, 17.62], [0.44, 2.34, 17.62], [-2.92, 5.46, 18.28], [2.25, 5.46, 18.28], [-1.22, 3.09, 18.82], [-3.8, 9.27, 18.82], [-0.33, 6.9, 19.37], [-5.5, 6.9, 19.37], [0.44, 3.84, 20.03], [-4.73, 3.84, 20.03], [1.29, 5.74, 20.14], [-3.87, 5.74, 20.14], [-3.02, 7.63, 20.26], [-0.44, 1.46, 20.26], [-2.25, 4.57, 20.91], [-4.83, 10.75, 20.91], [-1.36, 8.39, 21.46], [-6.53, 8.39, 21.46], [0.33, 6.02, 22.01], [-4.83, 6.02, 22.01], [-0.22, 3.14, 23.0], [-2.9, 9.19, 22.73], [-1.37, 4.9, 22.75], [-3.86, 11.02, 22.78], [-2.2, 6.76, 22.79], [-7.24, 6.81, 23.0], [-2.89, 3.81, 23.66], [-5.32, 9.63, 23.48], [-1.33, 1.09, 24.03], [-3.82, 7.54, 24.03], [-0.64, 5.42, 24.72], [-5.52, 5.12, 24.76], [-0.29, 1.87, 25.79], [-2.04, 8.17, 25.19], [0.97, 3.73, 25.06], [-3.81, 4.03, 25.55], [-3.29, 6.1, 25.87], [2.07, 5.61, 25.2], [-1.26, 4.14, 28.26], [-5.24, 8.23, 26.17], [-1.42, 6.6, 26.44], [-6.69, 6.53, 26.42], [1.36, 6.36, 28.72], [-4.74, 4.9, 28.31], [-6.61, 7.53, 28.74], [-2.68, 7.92, 28.22], [-4.2, 9.41, 27.61], [-5.8, 5.34, 41.29], [-6.66, 7.4, 40.57], [-5.15, 6.89, 39.59], [-7.3, 5.86, 38.84], [-5.15, 6.89, 37.02], [-6.01, 8.95, 36.28], [-5.8, 5.34, 35.25], [-6.66, 7.4, 34.51], [-5.81, 5.35, 32.66], [-6.65, 7.41, 31.92], [-5.08, 6.89, 31.03], [-6.02, 8.81, 30.07], [-4.51, 8.43, 41.29], [-5.37, 10.49, 40.57], [-3.86, 9.98, 39.59], [-6.01, 8.95, 38.84], [-3.86, 9.98, 37.02], [-7.3, 5.86, 36.28], [-4.5, 8.43, 35.25], [-5.37, 10.49, 34.5], [-4.5, 8.46, 32.69], [-5.37, 10.5, 31.87], [-3.86, 10.01, 30.92], [-7.35, 6.11, 29.98], [0.23, 3.28, 41.29], [-0.63, 5.34, 40.57], [0.88, 4.83, 39.59], [-1.28, 3.8, 38.84], [0.88, 4.83, 37.02], [0.01, 6.89, 36.28], [0.23, 3.28, 35.25], [-0.63, 5.34, 34.51], [0.23, 3.28, 32.7], [-0.63, 5.34, 31.94], [0.84, 4.76, 31.0], [0.15, 6.81, 30.1], [1.52, 6.37, 41.29], [-1.93, 2.25, 40.57], [-0.42, 1.74, 39.59], [0.01, 6.89, 38.84], [-0.42, 1.74, 37.02], [-1.28, 3.8, 36.28], [1.52, 6.37, 35.25], [-1.92, 2.25, 34.51], [1.52, 6.36, 32.69], [-1.94, 2.26, 31.93], [-0.45, 1.78, 31.05], [-1.28, 3.86, 30.0], [-2.78, 4.31, 41.29], [-3.65, 6.37, 40.57], [-2.14, 5.86, 39.59], [-4.29, 4.83, 38.84], [-2.14, 5.86, 37.02], [-3.0, 7.92, 36.28], [-2.78, 4.31, 35.25], [-3.64, 6.37, 34.51], [-2.78, 4.31, 32.69], [-3.62, 6.38, 31.97], [-2.13, 5.86, 30.96], [-2.98, 7.89, 30.09], [-1.49, 7.4, 41.29], [-2.36, 9.46, 40.57], [-3.43, 2.77, 39.59], [-3.0, 7.92, 38.84], [-3.43, 2.77, 37.02], [-4.29, 4.83, 36.28], [-1.49, 7.4, 35.25], [-2.35, 9.47, 34.5], [-1.49, 7.41, 32.69], [-2.36, 9.47, 31.9], [-3.43, 2.77, 30.92], [-4.31, 4.86, 30.05]], "relaxed_positions_A": [[-3.99, 3.71, 6.72], [-5.32, 5.69, 6.96], [-0.85, 7.82, 6.71], [-2.92, 8.88, 7.85], [0.04, 1.9, 7.83], [-1.6, 6.89, 8.39], [-6.4, 6.53, 8.42], [-2.61, 4.03, 8.27], [-5.17, 11.05, 8.82], [0.27, 7.29, 9.41], [-4.79, 7.51, 9.45], [-1.19, 2.88, 9.35], [-3.93, 9.44, 9.58], [-5.36, 5.01, 9.76], [-0.32, 4.73, 9.47], [-2.34, 8.18, 10.36], [0.32, 1.71, 10.42], [-3.87, 5.79, 11.07], [1.12, 5.64, 10.78], [-2.29, 3.33, 11.23], [-4.92, 9.63, 11.41], [-0.55, 6.44, 12.02], [-5.55, 6.51, 12.17], [-1.24, 8.39, 12.18], [-6.49, 8.37, 12.25], [-4.67, 4.12, 12.37], [0.37, 4.05, 12.31], [-2.92, 7.22, 13.0], [-0.33, 1.05, 13.0], [-1.22, 4.86, 13.55], [-3.8, 11.04, 13.55], [-2.92, 2.49, 14.09], [-5.5, 8.67, 14.09], [0.44, 5.61, 14.75], [-4.73, 5.61, 14.75], [-1.29, 1.33, 14.87], [-3.87, 7.51, 14.87], [-3.02, 9.4, 14.98], [-0.44, 3.22, 14.98], [-2.25, 6.34, 15.64], [-7.41, 6.34, 15.64], [-3.95, 3.97, 16.19], [1.22, 3.97, 16.19], [0.33, 7.79, 16.73], [-4.83, 7.79, 16.73], [-0.44, 4.73, 17.39], [-5.6, 4.73, 17.39], [-1.29, 6.62, 17.5], [-6.46, 6.62, 17.5], [-2.14, 8.52, 17.62], [0.44, 2.34, 17.62], [-2.92, 5.46, 18.28], [2.25, 5.46, 18.28], [-1.22, 3.09, 18.82], [-3.8, 9.27, 18.82], [-0.33, 6.9, 19.37], [-5.5, 6.9, 19.37], [0.44, 3.84, 20.03], [-4.73, 3.84, 20.03], [1.29, 5.74, 20.14], [-3.87, 5.74, 20.14], [-3.02, 7.63, 20.26], [-0.44, 1.46, 20.26], [-2.25, 4.57, 20.91], [-4.83, 10.75, 20.91], [-1.36, 8.39, 21.46], [-6.53, 8.39, 21.46], [0.33, 6.02, 22.01], [-4.83, 6.02, 22.01], [-0.2, 3.16, 22.98], [-2.91, 9.18, 22.7], [-1.37, 4.89, 22.76], [-3.86, 11.02, 22.81], [-2.2, 6.75, 22.77], [-7.25, 6.83, 22.97], [-2.88, 3.8, 23.69], [-5.31, 9.6, 23.51], [-1.34, 1.12, 24.01], [-3.82, 7.53, 24.03], [-0.63, 5.41, 24.71], [-5.51, 5.12, 24.75], [-0.32, 1.89, 25.77], [-2.02, 8.14, 25.15], [0.99, 3.74, 25.08], [-3.84, 4.02, 25.58], [-3.28, 6.09, 25.88], [2.07, 5.63, 25.11], [-1.31, 4.21, 28.24], [-5.28, 8.16, 26.13], [-1.4, 6.59, 26.45], [-6.74, 6.55, 26.47], [1.35, 6.39, 28.68], [-4.85, 4.96, 28.33], [-6.63, 7.53, 28.7], [-2.57, 7.93, 28.2], [-4.22, 9.36, 27.57], [-5.78, 5.36, 41.29], [-6.64, 7.42, 40.57], [-5.13, 6.91, 39.59], [-7.28, 5.88, 38.84], [-5.13, 6.91, 37.02], [-5.99, 8.97, 36.28], [-5.78, 5.36, 35.25], [-6.64, 7.42, 34.51], [-5.79, 5.37, 32.65], [-6.63, 7.43, 31.9], [-5.07, 6.92, 31.01], [-5.97, 8.82, 30.05], [-4.49, 8.45, 41.29], [-5.35, 10.51, 40.57], [-3.84, 10.0, 39.59], [-5.99, 8.97, 38.84], [-3.84, 10.0, 37.02], [-7.28, 5.88, 36.28], [-4.49, 8.45, 35.25], [-5.35, 10.51, 34.51], [-4.47, 8.48, 32.67], [-5.34, 10.52, 31.85], [-3.83, 10.03, 30.94], [-7.33, 6.12, 29.98], [0.25, 3.3, 41.29], [-0.61, 5.36, 40.57], [0.89, 4.85, 39.59], [-1.26, 3.82, 38.84], [0.89, 4.85, 37.02], [0.03, 6.91, 36.28], [0.25, 3.3, 35.25], [-0.61, 5.36, 34.51], [0.25, 3.3, 32.67], [-0.62, 5.35, 31.88], [0.88, 4.8, 30.97], [0.17, 6.86, 30.08], [1.54, 6.39, 41.29], [-1.91, 2.27, 40.57], [-0.4, 1.76, 39.59], [0.03, 6.91, 38.84], [-0.4, 1.76, 37.02], [-1.26, 3.82, 36.28], [1.54, 6.39, 35.25], [-1.9, 2.27, 34.51], [1.53, 6.38, 32.67], [-1.93, 2.27, 31.92], [-0.43, 1.79, 31.03], [-1.29, 3.87, 29.98], [-2.77, 4.33, 41.29], [-3.63, 6.39, 40.57], [-2.12, 5.88, 39.59], [-4.27, 4.85, 38.84], [-2.12, 5.88, 37.02], [-2.98, 7.94, 36.28], [-2.76, 4.33, 35.25], [-3.62, 6.39, 34.51], [-2.77, 4.33, 32.67], [-3.6, 6.4, 31.94], [-2.11, 5.88, 30.94], [-2.97, 7.92, 30.06], [-1.47, 7.42, 41.29], [-2.34, 9.48, 40.57], [-3.41, 2.79, 39.59], [-2.98, 7.94, 38.84], [-3.41, 2.79, 37.02], [-4.27, 4.85, 36.28], [-1.47, 7.42, 35.25], [-2.33, 9.49, 34.5], [-1.47, 7.43, 32.66], [-2.34, 9.49, 31.87], [-3.4, 2.79, 30.91], [-4.3, 4.89, 30.04]], "largest_force_eV_per_A": 0.061}, "notes_on_the_results": {"warnings": ["BiO₂'s bare levels, and so the dipole, are those of its partly filled plane, and may be far from a real surface's. So may the line-up, where the crystals hardly bond.", "The Fermi level has reached r²SCAN's own conduction band, whose carriers hold it back, so the barriers are less sure. The edges are read just behind the relaxed atoms.", "A negative barrier's size isn't reliable, since the edges were corrected after the charge had settled, and the k-mesh misses the band's extremum. It means that there is little or no barrier, and that the other is about the gap.", "The joined cell has rearranged, moving an atom of O in BiO₂ by 2.7 Å, and another search could end elsewhere.", "The crystals have begun to react or mix, and the values include that. These atoms have lost at least half of their shortest bonds to their own crystal, and are bonded to the other: 3 O of BiO₂ (from Bi to Nb).", "Alone, the slab of BiO₂ has rearranged, moving an atom of O by 2.4 Å. Its bare levels are that slab's, and the work is measured against it."]}, "run_times": ["structure search with the learned potential PET-MAD and D3 (168 atoms): 559 s on 16 vCPUs (AMD EPYC).", "r²SCAN+rVV10 potentials and edges of a bulk crystal in our DFT code (12 atoms): 20 s on 16 vCPUs (AMD EPYC).", "HSE06 band edges of a bulk crystal in our DFT code (12 atoms): 13 s on 16 vCPUs (AMD EPYC).", "r²SCAN+rVV10 relaxation of a slab in our DFT code, 5 runs (72 to 168 atoms): 107 to 684 s each on 16 vCPUs (AMD EPYC, Intel Xeon).", "r²SCAN+rVV10 single point of a slab in our DFT code, 2 runs (168 atoms): 285 to 368 s each on 60 vCPUs (AMD EPYC, Intel Xeon).", "r²SCAN+rVV10 single point of a slab in our DFT code, 3 runs (72 to 96 atoms): 75 to 138 s each on 16 vCPUs (AMD EPYC)."]}